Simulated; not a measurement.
{"property": "how strain changes a point defect's energies", "host": "3C-SiC", "formula": "SiC", "defect": "Ga on a site of Si", "symbol": "Ga_Si", "method": "Plane-wave PAW DFT, in a supercell of 256 sites with one k-point away from Γ, Gaussian smearing of 0.01 eV and no symmetry, at 0 K and without vibrations, dispersion or spin–orbit coupling. Each charge starts from its own lowest site, structure and spin, which a search of many sites, rebonded shapes and random moves had found in r²SCAN and HSE06, without strain. HSE06 relaxed the atoms to 0.005 eV/Å without strain, and to 0.01 at each strain of the series. DD-r²SCAN and r²SCAN each moved the atoms again, without strain. Each method has its own lattice and elastic constants, and its cutoff's middle is 390 eV in HSE06, 450 eV in DD-r²SCAN and 450 eV in r²SCAN. DD-r²SCAN is a dielectric-dependent global hybrid on r²SCAN, whose 15.3% of exact exchange is the inverse of r²SCAN's optical permittivity. G₀W₀ gives only the slope of the host's gap, on r²SCAN's orbitals and lattice and among 6×6×6 k-points. Each relaxed cell was searched for lower electronic states, with an open shell's net spin held. A strained one starts from the unstrained structure and magnetic order, so another form may come lower under strain. Dipoles come from the stress less the perfect supercell's, averaged over the defect's own symmetry. Charged formation energies have Kumagai and Oba's correction, with r²SCAN's static permittivity and its slope in the strain. Their dipoles take the band edge's own slope, in place of the program's estimated offset.", "known_error": "Against measurements, and as a share of their mean size, HSE06 missed the volumes of 12 dopants in Si, Ge, GaAs and diamond by 20% on average, the pressure shifts of 16 levels in Si, Ge, GaAs and InP by 19%, and the traceless dipoles of 6 defects in Si and diamond by 26%, with every clear sign right. Most of those levels' shifts are largely the band's own. No other host was checked, and so no oxide or nitride.", "definitions": "Strain and stress are positive in tension. The conventional cell's a lies along x and its b in the plane of x and y, and tensors are listed as xx, yy, zz, yz, xz and xy. The elastic dipole is minus the formation energy's slope in the strain, with the atoms' chemical potentials fixed. The relaxation volume is that energy's slope in the pressure, where 1 Å³ is 6.24 meV/GPa. It's the crystal's change of volume at a fixed number of sites. An atom's listed neighbours are only its nearest, and may leave out bonds that are over about a tenth longer. A charged defect's values depend on where its electrons go, and have the Fermi level tied to the valence band's top unless they name the conduction band. Where a strain splits either edge, dipoles and slopes take its mean, while the series takes the highest valence state and the lowest conduction one. Under biaxial strain the crystal is a film on the named plane with a free face, and under uniaxial stress a bar along the named direction with free sides, both by linear elasticity. Slopes are for the printed orientation under each equivalent plane or direction. The series takes at each sign the one that lowers the energy most, as if the defect could turn. Each charge is oriented and turned by itself, so the difference of two charges' printed slopes needn't be a level's.", "notes": [], "host_crystal": {"space_group": "F-43m", "a_b_c_Å": {"HSE06": [4.349, 4.349, 4.349], "DD-r²SCAN": [4.344, 4.344, 4.344], "r²SCAN": [4.357, 4.357, 4.357]}, "volume_per_atom_Å3": {"HSE06": 10.28, "DD-r²SCAN": 10.25, "r²SCAN": 10.34}, "bulk_modulus_GPa": {"HSE06": 232, "DD-r²SCAN": 235, "r²SCAN": 226}, "elastic_constants_in_HSE06_GPa": {"C11": 416, "C12": 140, "C44": 259}, "band_gap_eV": {"HSE06": 2.22, "DD-r²SCAN": 2.6, "r²SCAN": 1.72}, "gap_under_pressure_meV_per_GPa": {"HSE06": -2.6, "DD-r²SCAN": -1.9, "r²SCAN": -2.8, "G₀W₀": -0.7}, "dipole_to_add_per_unit_charge_for_the_conduction_band_in_HSE06_eV": [-0.6, -0.6, -0.6, 0.0, 0.0, 0.0]}, "states": [{"charge": 0, "net_spin_μB": 1, "structure_in_HSE06": {"point_group_within_0.04_Å": "3m", "in_words": "One Ga has 3 C at 1.97 Å and 1 C at 2.12 Å, and lies on a site of Si, which in the perfect crystal has 4 neighbours at a mean 1.88 Å. The largest moments, in μB, are 0.28 on C.", "nearest_atoms_Å": ["Ga 0.00 0.00 0.00", "C -1.10 1.10 -1.21", "C -1.10 -1.21 1.10", "C 1.21 1.10 1.10", "C 1.23 -1.23 -1.23"]}, "Bader_charges_and_volumes_in_HSE06": "Ga +1.31 e and 9.9 Å³; the perfect host's C -2.86 e and 16.3 Å³; the perfect host's Si +2.86 e and 4.3 Å³", "elastic_dipole_eV": {"HSE06": [6.6, 6.6, 6.6, -2.2, 2.2, 2.2], "DD-r²SCAN": [6.5, 6.5, 6.5, -2.2, 2.2, 2.2], "r²SCAN": [6.0, 6.0, 6.0, -2.5, 2.5, 2.5]}, "relaxation_volume_Å3": {"HSE06": 4.5, "DD-r²SCAN": 4.4, "r²SCAN": 4.2}, "slopes_of_the_formation_energy": {"meV_per_%_of_biaxial_strain": {"(0 0 1), (0 1 0), (1 0 0)": {"HSE06": -87, "DD-r²SCAN": -87, "r²SCAN": -81}}, "meV_per_%_of_strain_under_uniaxial_stress": {"[1 1 0], [0 1 -1], [1 0 1]": {"HSE06": -67, "DD-r²SCAN": -67, "r²SCAN": -66}, "[1 -1 0], [1 0 -1], [0 1 1]": {"HSE06": -25, "DD-r²SCAN": -25, "r²SCAN": -20}}}}, {"charge": -1, "net_spin_μB": 0, "structure_in_HSE06": {"point_group_within_0.04_Å": "-43m", "in_words": "One Ga has 4 C at 2.00 Å, and lies on a site of Si, which in the perfect crystal has 4 neighbours at a mean 1.88 Å.", "nearest_atoms_Å": ["Ga 0.00 0.00 0.00", "C -1.15 1.15 -1.15", "C -1.15 -1.15 1.15", "C 1.15 1.15 1.15", "C 1.15 -1.15 -1.15"]}, "Bader_charges_and_volumes_in_HSE06": "Ga +1.33 e and 9.6 Å³", "elastic_dipole_eV": {"HSE06": [6.7, 6.7, 6.7, 0.0, 0.0, 0.0], "DD-r²SCAN": [6.6, 6.6, 6.6, 0.0, 0.0, 0.0], "r²SCAN": [6.3, 6.3, 6.3, 0.0, 0.0, 0.0]}, "relaxation_volume_Å3": {"HSE06": 4.6, "DD-r²SCAN": 4.5, "r²SCAN": 4.4}, "relaxation_volume_with_the_Fermi_level_at_the_conduction_band_Å3": {"HSE06": 5.0, "DD-r²SCAN": 4.8, "r²SCAN": 4.9}, "slopes_of_the_formation_energy": {"meV_per_%_of_biaxial_strain": {"(0 0 1), (0 1 0), (1 0 0)": {"HSE06": -89, "DD-r²SCAN": -89, "r²SCAN": -85}}, "meV_per_%_of_strain_under_uniaxial_stress": {"[1 1 0], [1 -1 0], [1 0 -1], [0 1 1], [0 1 -1], [1 0 1]": {"HSE06": -47, "DD-r²SCAN": -47, "r²SCAN": -45}}}}], "levels": [{"transition": "(0/-1)", "above_the_valence_band_eV": {"HSE06": 0.31, "DD-r²SCAN": 0.45, "r²SCAN": 0.14}, "growth_of_its_distance_from_the_valence_band_meV_per_GPa": {"HSE06": 1, "DD-r²SCAN": 1, "r²SCAN": 1}, "growth_of_its_distance_from_the_conduction_band_meV_per_GPa": {"HSE06": -3, "DD-r²SCAN": -3, "r²SCAN": -4}}], "agreement_of_the_methods": "Each of the defect's volumes and slopes has 3 methods. Of the 9 that aren't close to zero, they agree on every sign, and their range is a median 5% of the largest size.", "series_in_HSE06": {"hydrostatic_pressure": {"volume_change_%": [-1.5, 0.0, 1.5], "pressure_GPa": [3.59, 0.0, -3.38], "band_gap_eV": [2.214, 2.224, 2.232], "charge_0": {"change_in_formation_energy_meV": [99, 0, -98], "mean_distance_from_Ga_to_its_4_nearest_C_Å": [1.997, 2.009, 2.021]}, "charge_-1": {"change_in_formation_energy_meV": [101, 0, -100], "mean_distance_from_Ga_to_its_4_nearest_C_Å": [1.986, 1.997, 2.007]}, "(0/-1)_above_the_valence_band_eV": [0.309, 0.306, 0.305]}, "biaxial_strain_on_(0 0 1)_unless_another_is_named": {"strain_%": [-2.0, -1.0, 0.0, 1.0, 2.0], "stress_GPa": [-9.89, -4.78, 0.0, 4.47, 8.65], "volume_change_per_unit_strain": 1.33, "band_gap_eV": [2.02, 2.123, 2.224, 2.052, 1.89], "rise_of_the_valence_top_beyond_its_mean_slope_meV": [89, 42, 0, 77, 153], "what_spin–orbit_coupling_would_add_to_that_rise_meV": [-1, -1, 0, -5, -6], "charge_0": {"change_in_formation_energy_meV": [105, 71, 0, -99, -218], "mean_distance_from_Ga_to_its_4_nearest_C_Å": [1.984, 1.997, 2.009, 2.018, 2.025]}, "charge_-1": {"change_in_formation_energy_meV": [87, 46, 0, -167, -333], "mean_distance_from_Ga_to_its_4_nearest_C_Å": [1.978, 1.987, 1.997, 2.006, 2.016]}, "(0/-1)_above_the_valence_band_eV": [0.288, 0.282, 0.306, 0.239, 0.192]}, "uniaxial_stress_along_[1 1 0]_unless_another_is_named": {"strain_%": [-1.0, 0.0, 1.0], "stress_GPa": [-5.02, 0.0, 4.76], "volume_change_per_unit_strain": 0.7, "band_gap_eV": [2.122, 2.224, 2.128], "rise_of_the_valence_top_beyond_its_mean_slope_meV": [70, 0, 40], "what_spin–orbit_coupling_would_add_to_that_rise_meV": [-6, 0, -4], "charge_0": {"direction": ["[1 -1 0]", null, "[1 1 0]"], "change_in_formation_energy_meV": [11, 0, -67], "mean_distance_from_Ga_to_its_4_nearest_C_Å": [2.001, 2.009, 2.014]}, "charge_-1": {"change_in_formation_energy_meV": [-23, 0, -88], "mean_distance_from_Ga_to_its_4_nearest_C_Å": [1.992, 1.997, 2.001]}, "(0/-1)_above_the_valence_band_eV": [0.272, 0.306, 0.285]}}, "run_times": ["HSE06 relaxation and search for lower states of the perfect supercell, in the DFT code (256 atoms): 32 s on one H200.", "HSE06 relaxation and search for lower states, in the DFT code, 2 runs (256 atoms): 1,401 to 1,594 s each on 16 vCPUs (AMD EPYC 9755, Intel Xeon Platinum 8488C).", "HSE06 relaxations and searches for lower states under strain of the perfect supercell, in the DFT code, 3 runs (256 atoms): 43 to 71 s each on one H200.", "HSE06 relaxations and searches for lower states under strain of the perfect supercell, in the DFT code (256 atoms): 48 s on one H100.", "HSE06 relaxations and searches for lower states under strain, in the DFT code, 2 runs (256 atoms): 5,091 to 6,222 s each on 16 vCPUs (AMD EPYC).", "DD-r²SCAN relaxation and search for lower states of the perfect supercell, in the DFT code (256 atoms): 35 s on one H200.", "DD-r²SCAN relaxation and search for lower states, in the DFT code, 2 runs (256 atoms): 1,016 to 2,158 s each on 16 vCPUs (AMD EPYC, AMD EPYC 9755).", "r²SCAN relaxation and search for lower states of the perfect supercell, in the DFT code (256 atoms): 128 s on 8 vCPUs (AMD EPYC).", "r²SCAN relaxation and search for lower states, in the DFT code, 2 runs (256 atoms): 148 to 259 s each on 8 vCPUs (Intel Xeon)."]}